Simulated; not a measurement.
{"formula": "Sc3Pt2Si3", "space_group": "Cmcm", "property": "orbital make-up of the electronic states", "method": {"name": "r²SCAN, with Löwdin's projections of the states", "program": "our DFT code", "known_error": "In our tests on 61 crystals, our DFT code and VASP agreed within 0.05 eV on a centre and 1 point on a share nine times in ten, but another choice of orbitals often changes a share by 10 to 60% of itself, and typically moves a centre by 0.1 eV, or by 0.3 for an early metal's d and 0.7 for a metal's p."}, "notes": ["Our DFT code projects the states on free atoms' orbitals, made orthogonal by Löwdin's method, and our own script averages over energy, so counts and shares are approximate.", "A shell's centre is the mean energy of the middle 80% of its filled states, over all its element's atoms, and its marks are the means around their 10% and 90% points. Its count includes its share of the bonds, so a formally empty shell has one too.", "Energies are from the Fermi level, and states are counted down to −12 eV, or −17 for Sc 3d and Si 3p. A shell may have gaps between its marks, so its centre is a mean and needn't be a level. Weight in a distant band can pull a mark far out, and the centre too.", "Densities of states are of both spins, and are converged to about 5%, except beside narrow peaks and in dips. Those at the Fermi level are averaged over about 0.1 eV, so beside a steep edge they take in its tail.", "The rest of the states lies in shells that aren't named, such as most elements' outer s, or in no orbital, as between the atoms. Most metals' empty p shells aren't projected on, so their neighbours' counts and shares take in part of that weight.", "The d shell of Sc is wide enough to take in part of the neighbours' states, so its weight in the filled states and at the Fermi level can be too high.", "These states are calculated without spin–orbit coupling, which would split Pt 5d."], "structure": {"cell": {"a": 4.115, "b": 9.888, "c": 13.443}, "sites": [["Sc", "4c", 0, 0.1404, 0.25], ["Sc", "8f", 0, 0.4167, 0.1132], ["Pt", "8f", 0, 0.2971, 0.6017], ["Si", "4c", 0, 0.8489, 0.25], ["Si", "8f", 0, 0.1117, 0.0358]], "relaxed_in": "r²SCAN", "starting_structure": "a guess, made by putting other elements into another crystal's structure, and relaxing or resizing it with learned potentials"}, "values": {"filled_shells": {"Sc 3d": {"electrons_per_atom": 1.8, "centre_eV": -2.4, "lower_mark_eV": -6.7, "upper_mark_eV": -0.4}, "Pt 5d": {"electrons_per_atom": 9.0, "centre_eV": -4.5, "lower_mark_eV": -6.2, "upper_mark_eV": -2.4}, "Si 3p": {"electrons_per_atom": 3.2, "centre_eV": -3.66, "lower_mark_eV": -6.9, "upper_mark_eV": -1.0}}, "states_at_the_fermi_level_per_eV_per_atom": 0.3, "mean_states_per_eV_per_atom_in_ranges_from_the_fermi_level": {"−1.5 to 0 eV": 0.45, "−0.3 to 0 eV": 0.35, "0 to 0.3 eV": 0.42, "0 to 1.5 eV": 0.55}, "shares_at_the_fermi_level_percent": {"Sc 3d": 59, "Si 3p": 19, "Pt 5d": 11, "the rest": 10}, "states_at_the_fermi_level_per_eV_per_atom_of_its_element": {"Sc 3d": 0.48, "Pt 5d": 0.14, "Si 3p": 0.16}}, "ground_state": {"method": "r²SCAN", "program": "our DFT code", "energy_above_hull_meV_per_atom": 13, "magnetic_order": "none"}, "notes_on_the_results": {"notes": ["Within 1.5 eV of the Fermi level the density of states, per eV and atom and averaged over about 0.1 eV, is highest (0.81) at +0.70 eV. It stays above half of that from +0.12 to +0.93 eV. Within 1.5 eV of the Fermi level it is lowest (0.25) at +1.05 eV."]}, "run_times": {"this_property": ["Our DFT code, r²SCAN single point with density of states (16 atoms, 243 k-points, 1,445-point k-mesh for the density of states): 49 s on 16 vCPUs (AMD EPYC)."]}}